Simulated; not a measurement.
{"formula": "Ba6BiSe2At3", "space_group": "C2/m", "property": "plasma frequency and Fermi velocity", "method": {"name": "r²SCAN+rVV10", "program": "The DFT code and BoltzTraP2 26.3.1", "known_error": "In our tests on 28 metals, its plasma frequencies missed the measured ones by 13% in the median and were mostly too high, most of all in the magnets Fe and FeSn, at 1.7 and 2.6 times the measured."}, "notes": ["BoltzTraP2 interpolated the bands from 336 irreducible k-points. The sums over the Fermi surface are at 300 K, without spin–orbit coupling. The plasma frequency is Drude's, unscreened. All electrons are taken to have one mean free path λ, which isn't calculated. Correlations that make electrons heavier are left out.", "The remaining notes are on the crystal's structure and ground state.", "Nearly all the compounds of At from which the hull is built are copies of like elements' compounds, so a missing competing phase is likelier than usual.", "Spin–orbit coupling, left out unless a result names it, is strong in At. In our r²SCAN tests it raised four astatides' formation energies by 0.2 eV per At atom, lowered KAtF₄'s by as much, and narrowed the astatides' gaps by up to 0.9 eV."], "values": {"plasma_frequency_eV": 2.75, "rms_fermi_velocity_1e5_m_per_s": 5.38, "resistivity_times_mean_free_path_1e-16_ohm_m2": 35.9, "lowest_plasma_frequency_eV": 2.52, "highest_plasma_frequency_eV": 2.87, "resistivity_times_mean_free_path_along_best_axis_1e-16_ohm_m2": 33.8, "resistivity_times_mean_free_path_along_worst_axis_1e-16_ohm_m2": 39.8}, "structure": {"cell": {"a": 8.402, "b": 14.567, "c": 8.742, "beta": 108.74}, "sites": [["Ba", "4i", 0.2746, 0, 0.7878], ["Ba", "8j", 0.2443, 0.1724, 0.2153], ["Bi", "2a", 0, 0, 0], ["Se", "4g", 0, 0.3328, 0], ["At", "2d", 0, 0.5, 0.5], ["At", "4h", 0, 0.1616, 0.5]], "relaxed_in": "r²SCAN+rVV10", "starting_structure": "a guess, made by putting other elements into another crystal's structure, with its cell estimated from like compounds, by learned potentials and a fit to DFT's volumes"}, "ground_state": {"method": "r²SCAN+rVV10", "program": "dft", "energy_above_hull_meV_per_atom": 0, "magnetic_order": "none"}, "notes_on_the_results": {"notes": ["The plasma frequency is 2.87 eV at 6° from a, 2.86 along b and 2.52 at 6° from the normal to the ab plane, with a root mean square of 2.75. On their own k-mesh, these sums have 0.42 states per eV and atom at the Fermi level.", "The resistivity times λ is 33.8 × 10⁻¹⁶ Ω m² along b, 34.6 at 7° from a and 39.8 at 7° from the normal to the ab plane, with a harmonic mean of 35.9."]}, "run_times": {"this_property": ["r²SCAN+rVV10 single point with band energies, 5 runs (12 atoms, 100 k-points): from 18 s (bands at 53 k-points) to 2.2 min (bands at 336 k-points) on 16 vCPUs, summing to 5.7 min.", "BoltzTraP2, band interpolation and Boltzmann transport, 3 runs (12 atoms, 4 bands): from 2 s (53 irreducible k-points) to 2 s (336 irreducible k-points) on 4 vCPUs (AMD EPYC), summing to 6 s.", "Together these used 92 vCPU-minutes."]}}